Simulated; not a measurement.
{"series": "On Ni(111) with an adatom, one Ni atom takes 2 Cl and then one CO after another", "what_changes": "their number", "about": "These values are gathered from the members' own records, and the series may have further members that aren't given here. A pair of members is compared in the methods that have both. The methods disagree on it if two put it in opposite orders, each by more than any stated margin, and it's otherwise too close to tell if one is within that margin. Signs are counted likewise. A percentage is null where the mean size is within the margin. Agreement between methods doesn't show that they're right.", "quantities": [{"quantity": "the energy of the whole removal from this site, in eV", "methods_and_checks": ["A model of a step in thermal atomic layer etching. Materials and reagents are varied systematically, so this pair needn't be a known or workable etch. Each value is the energy of its equation's right side less the left, so a large positive one is a very unfavourable step. What isn't in square brackets is a gas. Each gas is the one written molecule, though some would condense or form dimers, as those of Al and Ga do strongly. Plane-wave PAW DFT, with no zero-point terms. Learned potentials proposed the structures, r²SCAN+rVV10 converged them, and any other method is a single point on those. RPBE has no dispersion term, so can put a state that dispersion binds, as it does a large adsorbed molecule, far too high. This sort of step hasn't been checked against measurements on surfaces."], "members": [{"member": "1", "note": "[surface] + 2 HCl + CO → [flat surface] + NiCl₂(CO) + H₂. No carbonyl was checked against measurements, and these methods may all bind CO far too strongly. The hybrids bind two CO to gaseous CoCl₂, NiCl₂ and CuCl 24 to 59% more weakly than r²SCAN+rVV10 does. In r²SCAN+rVV10 another spin of NiCl₂(CO) lies within 0.3 eV, which the other methods didn't calculate and may prefer.", "r²SCAN+rVV10": -1.1, "rev-vdW-DF2": -0.57, "RPBE": -0.72}, {"member": "2", "note": "[surface] + 2 HCl + 2 CO → [flat surface] + NiCl₂(CO)₂ + H₂. No carbonyl was checked against measurements, and these methods may all bind CO far too strongly. The hybrids bind two CO to gaseous CoCl₂, NiCl₂ and CuCl 24 to 59% more weakly than r²SCAN+rVV10 does.", "r²SCAN+rVV10": -2.25, "rev-vdW-DF2": -2.01, "RPBE": -1.73}], "agreement": {"margin": 0.03, "rev-vdW-DF2 against r²SCAN+rVV10": {"on_each_member's_sign": {"agree": 2, "disagree": 0}, "on_each_pair's_order": {"agree": 1, "disagree": 0}, "mean_difference": 0.385, "mean_absolute_difference_as_percent_of_the_mean_size": 23.0, "mean_absolute_difference_in_changes_between_members_as_percent_of_their_mean_size": 25.2}, "RPBE against r²SCAN+rVV10": {"on_each_member's_sign": {"agree": 2, "disagree": 0}, "on_each_pair's_order": {"agree": 1, "disagree": 0}, "mean_difference": 0.45, "mean_absolute_difference_as_percent_of_the_mean_size": 26.9, "mean_absolute_difference_in_changes_between_members_as_percent_of_their_mean_size": 12.2}}}, {"quantity": "the energy of the whole removal from the bulk crystal, in eV", "methods_and_checks": ["A model of a step in thermal atomic layer etching. Materials and reagents are varied systematically, so this pair needn't be a known or workable etch. Each value is the energy of its equation's right side less the left, so a large positive one is a very unfavourable step. What isn't in square brackets is a gas. Each gas is the one written molecule, though some would condense or form dimers, as those of Al and Ga do strongly. Plane-wave PAW DFT, with no zero-point terms. Learned potentials proposed the structures, r²SCAN+rVV10 converged them, and any other method is a single point on those. RPBE has no dispersion term, so can put a state that dispersion binds, as it does a large adsorbed molecule, far too high. This sort of step hasn't been checked against measurements on surfaces."], "members": [{"member": "1", "note": "[Ni's share of the crystal] + 2 HCl + CO → NiCl₂(CO) + H₂. No carbonyl was checked against measurements, and these methods may all bind CO far too strongly. The hybrids bind two CO to gaseous CoCl₂, NiCl₂ and CuCl 24 to 59% more weakly than r²SCAN+rVV10 does. In r²SCAN+rVV10 another spin of NiCl₂(CO) lies within 0.3 eV, which the other methods didn't calculate and may prefer.", "r²SCAN+rVV10": 0.21, "rev-vdW-DF2": 0.57, "RPBE": 0.28}, {"member": "2", "note": "[Ni's share of the crystal] + 2 HCl + 2 CO → NiCl₂(CO)₂ + H₂. No carbonyl was checked against measurements, and these methods may all bind CO far too strongly. The hybrids bind two CO to gaseous CoCl₂, NiCl₂ and CuCl 24 to 59% more weakly than r²SCAN+rVV10 does.", "r²SCAN+rVV10": -0.95, "rev-vdW-DF2": -0.87, "RPBE": -0.73}], "agreement": {"margin": 0.03, "rev-vdW-DF2 against r²SCAN+rVV10": {"on_each_member's_sign": {"agree": 2, "disagree": 0}, "on_each_pair's_order": {"agree": 1, "disagree": 0}, "mean_difference": 0.22, "mean_absolute_difference_as_percent_of_the_mean_size": 37.9, "mean_absolute_difference_in_changes_between_members_as_percent_of_their_mean_size": 24.1}, "RPBE against r²SCAN+rVV10": {"on_each_member's_sign": {"agree": 2, "disagree": 0}, "on_each_pair's_order": {"agree": 1, "disagree": 0}, "mean_difference": 0.145, "mean_absolute_difference_as_percent_of_the_mean_size": 25.0, "mean_absolute_difference_in_changes_between_members_as_percent_of_their_mean_size": 12.9}}}]}